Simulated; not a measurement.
{"material": "R3c LiNbO₃(11-20) on R-3m LaCuO₂(11-20)", "family": "junctions of semiconductors and insulators", "design": {"substrate": "LaCuO2", "film": "LiNbO3", "fit": 1}, "method": "One abrupt interface between two stoichiometric slabs in vacuum, at 0 K, with the film strained to the substrate. Indices are on the axes of each space group's standard setting. Each crystal was relaxed beforehand in r²SCAN+rVV10 in VASP. The learned potential PET-MAD ranked its faces and endings, and with D3 chose the arrangement, and but for magnetic metals and some other magnets set the film's thinning and inner displacements and each slab's far face, which DFT holds as they are. r²SCAN+rVV10 in our DFT code (PAW, 480 eV, dipole correction) relaxed up to 6 Å on each side of the interface, and the same atoms of each slab alone, for up to three pairs of endings. The values are those of the pair with the highest work of separation less the cost of its two cuts, which is the potential's less what the bare slabs gain in DFT. Band edges are those of the unstrained bulk crystals in HSE06, plus any spin–orbit shift from r²SCAN in VASP, lined up by the atoms' potentials in each slab's middle, and followed to the interface along any field there.", "check_against_measurements": {"summary": "The valence offsets were compared with published measurements on 103 pairs, whatever face was measured, and the conduction offsets on 40, many of them derived from measured gaps. They were 0.91 and 0.93 eV off (root mean square). Half of the valence offsets were within 0.38 eV, but 19 missed by over 1 eV, and the worst by 3.9 eV. Sorted afterwards, those with a face that is said to be made neutral by a partly filled plane, or with a warning of a field, did no better than predicting no change, and those with a gap of over 6 eV were about 1.2 eV off. The work and the dipole are unchecked. About a fifth of the library was added after this comparison: most of its magnets, ordered alloys and semimetals, every crystal of over 24 atoms, and those with Pr, Nd or a noble gas.", "properties": {"valence offset": {"bar": "missed, with a mean error in a change of 0.92 eV, against a bar of 0.35 and 1.76 for predicting no change", "least_change_taken_as_resolved": "0.95 eV"}, "conduction offset": {"bar": "missed, with a mean error in a change of 0.70 eV, against a bar of 0.35 and 1.42 for predicting no change", "least_change_taken_as_resolved": "0.95 eV"}}}, "known_limit": "Our DFT code often warns that a k-mesh, which is shifted off Γ, lacks the crystal's symmetry. For 107 bulk crystals with that warning, the HSE06 gaps were within 0.1 eV of VASP's. Its effect on the slabs is untested.", "warnings": ["Nothing tests how far the two crystals would react in time, or whether this interface could be grown. Other faces, endings or oxygen contents can give very different values."], "caution": "Some of these results are doubtful; see the notes after them.", "substrate": {"formula": "LaCuO2", "space_group": "R-3m", "lattice_lengths_A": [3.832, 3.832, 16.906], "face": "(11-20)", "cells_in_the_ending": 1, "outer_planes_before_relaxing": "LaCuO₂, LaCuO₂ at 1.9 Å", "on_the_relaxed_bare_face": "each element's outermost atom lies at a depth of 0.0 Å for La, 0.1 Å for O and 0.1 Å for Cu", "hse06_gap_eV": 3.82, "r2scan_rvv10_gap_without_spin_orbit_coupling_eV": 2.72, "spin_orbit_coupling_included": true, "bare_ionisation_energy_eV": 4.74, "bare_electron_affinity_eV": 0.92}, "film": {"formula": "LiNbO3", "space_group": "R3c", "lattice_lengths_A": [5.112, 5.112, 13.817], "face": "(11-20)", "cells_in_the_ending": 1, "outer_planes_before_relaxing": "O, O at 0.7 Å, O at 1.0 Å, Li₂Nb₂ at 1.7 Å (the cut goes through a plane of O₃, and leaves it partly filled, with O)", "on_the_relaxed_bare_face": "each element's outermost atom lies at a depth of 0.0 Å for O, 0.9 Å for Li and 0.9 Å for Nb", "note": "The lattice lengths are the unstrained crystal's, and the bare levels the strained film's.", "hse06_gap_eV": 5.04, "r2scan_rvv10_gap_without_spin_orbit_coupling_eV": 4.02, "spin_orbit_coupling_included": true, "bare_ionisation_energy_eV": 8.56, "bare_electron_affinity_eV": 3.53}, "fit": "2 cells of LiNbO₃(11-20) on 2 of LaCuO₂(11-20), with [2-201] along [2-201], in 74.8 Å² and 240 atoms; the film is strained by −3.9% and −4.5% in the plane and +3.0% along its normal", "values": {"valence_offset_eV": -2.03, "conduction_offset_eV": -0.81, "work_of_separation_J_per_m2": 1.07, "shortest_distance_across_A": 2.01, "interface_dipole_eV": 1.79, "alignment": "staggered (type II), with the lower conduction edge in LiNbO₃ and the higher valence edge in LaCuO₂"}, "standard_errors": {}, "definitions": {"valence_offset_eV": "The film's valence edge less the substrate's.", "conduction_offset_eV": "The film's conduction edge less the substrate's.", "work_of_separation_J_per_m2": "The energy to part the interface into two relaxed slabs, with the film still strained.", "shortest_distance_across_A": "The shortest distance between an atom of the substrate and one of the film.", "interface_dipole_eV": "How far joining raises the film's levels against the substrate's, from where a common vacuum level puts them."}, "search": ["the learned potential PET-MAD, with D3's dispersion, relaxed 32 placings of 2 pairs of endings, and has a work of separation of 1.16 J/m² for this one", "LaCuO₂ ends, before relaxing and in one cell of its face, in LaCuO₂, LaCuO₂ at 1.9 Å", "LiNbO₃ ends, before relaxing and in one cell of its face, in O, O at 0.7 Å, O at 1.0 Å, Li₂Nb₂ at 1.7 Å (the cut goes through a plane of O₃, and leaves it partly filled, with O)"], "other_endings": ["in the same DFT with LiNbO₃ ending in O₂, O at 0.3 Å, Li₂Nb₂ at 1.0 Å, O₂ at 1.8 Å, which ranks 0.14 J/m² behind: valence offset −2.25 eV, conduction offset −1.03 eV, dipole +1.45 eV and work of separation 1.20 J/m², with a bare ionisation energy of 8.44 eV for LiNbO₃ and Nb–O nearest across (its joined cell's furthest atom, of O, moved 2.76 Å; less sure, for a rearranged joined cell, a rearranged bare slab and the start of a reaction or of mixing)"], "bonding": "shortest distance across 2.01 Å (Nb–O, the film's atom first); contacts within 1.17 times their covalent radii and 0.7 Å of both atoms' shortest: Nb–O 2.7 per nm² at 2.01–2.06 Å, O–La 8.0 per nm² at 2.51–3.03 Å, Li–La 2.7 per nm² at 3.01–3.14 Å", "structure": {"cell_A": [[3.629, 6.178, 0.0], [-8.479, 6.178, 0.0], [0.0, 0.0, 53.76]], "symbols": "La Cu O O La Cu O O La Cu O O La Cu O O La Cu O O La Cu O O La Cu O O La Cu O O La Cu O O La Cu O O La Cu O O La Cu O O La Cu O O La Cu O O La Cu O O La Cu O O La Cu O O La Cu O O La Cu O O La Cu O O O O O Li Li Nb Nb O O O O O O Li Li Nb Nb O O O O O O Li Li Nb Nb O O O O O O Li Li Nb Nb O O O O O O Li Li Nb Nb O O O O O O Li Li Nb Nb O O O O O O Li Li Nb Nb O O O O O O Li Li Nb Nb O O O O O O Li Li Nb Nb O O O O O O Li Li Nb Nb O O O O O O Li Li Nb Nb O O O O O O Li Li Nb Nb O O O O O O Li Li Nb Nb O O O O O O Li Li Nb Nb O O O O O O Li Li Nb Nb O O O O O O Li Li Nb Nb O O O", "substrate_atoms": 80, "positions_from_the_learned_potential_A": [[-1.21, 3.09, 7.18], [0.6, 6.18, 7.34], [-3.89, 7.03, 7.28], [-0.97, 5.32, 7.27], [3.62, 6.17, 8.93], [-6.66, 9.26, 9.01], [-4.98, 9.87, 8.98], [0.13, 2.48, 8.98], [-3.64, 9.27, 10.94], [0.6, 6.18, 10.9], [-3.77, 6.84, 10.91], [-1.08, 5.52, 10.91], [-4.85, 12.36, 12.82], [-6.67, 9.27, 12.82], [-4.99, 9.92, 12.82], [0.14, 2.43, 12.82], [-3.64, 9.27, 14.73], [0.6, 6.18, 14.73], [-3.78, 6.84, 14.73], [-1.07, 5.52, 14.73], [-4.85, 12.36, 16.65], [-6.67, 9.27, 16.65], [-4.99, 9.92, 16.65], [0.14, 2.43, 16.65], [-3.64, 9.27, 18.57], [0.6, 6.18, 18.57], [-3.78, 6.84, 18.57], [-1.07, 5.52, 18.57], [-8.44, 6.19, 20.48], [-6.58, 9.26, 20.44], [-4.9, 9.92, 20.52], [0.2, 2.44, 20.35], [-3.42, 9.33, 22.44], [0.61, 6.2, 22.35], [-3.77, 6.87, 22.39], [-1.06, 5.51, 22.38], [0.04, 0.18, 24.19], [-6.21, 9.31, 23.91], [-4.72, 10.12, 24.63], [0.9, 2.19, 23.29], [-3.63, 9.27, 7.18], [-5.46, 6.18, 7.34], [2.17, 7.03, 7.28], [-7.03, 5.32, 7.27], [-2.43, 6.17, 8.93], [-0.61, 9.26, 9.01], [-2.55, 3.69, 8.98], [-2.3, 8.66, 8.98], [-1.21, 3.09, 10.94], [-5.45, 6.18, 10.9], [2.28, 6.84, 10.91], [-7.14, 5.52, 10.91], [-2.43, 6.18, 12.82], [-0.61, 9.27, 12.82], [-2.56, 3.75, 12.82], [-2.29, 8.61, 12.82], [-1.21, 3.09, 14.73], [-5.45, 6.18, 14.73], [2.28, 6.84, 14.73], [-7.13, 5.52, 14.73], [-2.43, 6.18, 16.65], [-0.61, 9.27, 16.65], [-2.56, 3.75, 16.65], [-2.29, 8.61, 16.65], [-1.21, 3.09, 18.57], [-5.45, 6.18, 18.57], [2.28, 6.84, 18.57], [-7.13, 5.52, 18.57], [-2.41, 6.2, 20.48], [-4.18, 3.09, 20.44], [-2.5, 3.75, 20.5], [-2.24, 8.63, 20.39], [-0.97, 3.13, 22.39], [-5.44, 6.23, 22.32], [2.29, 6.86, 22.39], [-7.1, 5.52, 22.37], [-2.37, 6.3, 24.19], [-3.71, 2.9, 23.98], [-2.19, 3.67, 24.63], [-1.57, 8.32, 23.39], [-2.33, 3.91, 46.58], [-0.5, 7.39, 46.26], [0.98, 3.6, 46.12], [-0.64, 4.42, 45.29], [1.1, 7.63, 45.32], [0.8, 1.72, 45.56], [2.32, 4.82, 45.36], [-0.81, 0.61, 45.49], [0.58, 5.73, 44.4], [-2.27, 4.69, 44.13], [-0.24, 2.94, 43.79], [-1.56, 7.33, 43.64], [-2.84, 2.1, 43.45], [3.36, 5.93, 42.55], [1.45, 2.92, 42.72], [0.2, 6.44, 42.74], [-1.62, 3.34, 42.66], [-0.93, 5.13, 41.98], [-3.38, 4.16, 41.76], [1.69, 6.14, 41.69], [-0.45, 7.67, 41.09], [-1.26, 2.63, 40.97], [1.15, 3.6, 40.77], [-0.63, 4.49, 40.08], [1.19, 7.58, 40.03], [0.49, 1.82, 40.1], [2.3, 4.91, 40.02], [-0.66, 0.51, 39.34], [0.55, 5.72, 39.15], [-2.27, 4.58, 39.04], [-0.15, 3.04, 38.44], [-1.57, 7.27, 38.34], [-2.78, 2.06, 38.14], [3.31, 6.04, 37.45], [1.49, 2.95, 37.4], [0.18, 6.46, 37.47], [-1.63, 3.37, 37.39], [-0.96, 5.15, 36.71], [-3.38, 4.18, 36.51], [1.67, 6.13, 36.41], [-0.45, 7.67, 35.81], [-1.26, 2.63, 35.7], [1.15, 3.6, 35.51], [-0.63, 4.49, 34.82], [1.19, 7.58, 34.76], [0.49, 1.82, 34.83], [2.3, 4.91, 34.75], [-0.66, 0.51, 34.08], [0.55, 5.72, 33.88], [-2.27, 4.58, 33.77], [-0.15, 3.04, 33.17], [-1.57, 7.27, 33.07], [-2.78, 2.06, 32.87], [3.31, 6.04, 32.18], [1.49, 2.95, 32.13], [0.18, 6.46, 32.2], [-1.63, 3.37, 32.12], [-0.96, 5.15, 31.44], [-3.39, 4.17, 31.27], [1.67, 6.12, 31.13], [-0.46, 7.71, 30.51], [-1.27, 2.64, 30.43], [1.21, 3.57, 30.24], [-0.71, 4.43, 29.45], [1.23, 7.48, 29.71], [0.46, 1.84, 29.54], [2.33, 4.88, 29.5], [2.87, 6.72, 28.8], [0.56, 5.74, 28.67], [-2.38, 4.5, 28.41], [-0.18, 3.2, 28.0], [-1.43, 7.29, 27.85], [-2.9, 2.17, 26.93], [3.28, 5.99, 27.16], [1.45, 2.8, 27.07], [0.33, 6.41, 26.99], [-1.38, 3.26, 26.48], [-1.01, 5.32, 26.14], [1.77, 6.01, 25.96], [-0.22, 2.06, 25.8], [-6.57, 7.0, 46.58], [-4.74, 10.47, 46.26], [-3.26, 6.69, 46.12], [-4.88, 7.51, 45.29], [-3.13, 10.72, 45.32], [-3.44, 4.81, 45.56], [-1.92, 7.91, 45.36], [-5.05, 3.7, 45.49], [-3.66, 8.82, 44.4], [-6.51, 7.78, 44.13], [-4.48, 6.03, 43.79], [-5.8, 10.42, 43.64], [-7.08, 5.18, 43.45], [-0.88, 9.02, 42.55], [-2.79, 6.0, 42.72], [-4.04, 9.53, 42.74], [-5.86, 6.43, 42.66], [-5.17, 8.22, 41.98], [-7.62, 7.25, 41.76], [-2.55, 9.23, 41.69], [-4.69, 10.76, 41.09], [-5.5, 5.72, 40.97], [-3.09, 6.69, 40.77], [-4.86, 7.58, 40.08], [-3.05, 10.67, 40.03], [-3.75, 4.91, 40.1], [-1.94, 8.0, 40.02], [-4.9, 3.6, 39.34], [-3.69, 8.81, 39.15], [-6.51, 7.67, 39.04], [-4.39, 6.12, 38.44], [-5.81, 10.36, 38.34], [-7.02, 5.15, 38.14], [-0.93, 9.13, 37.45], [-2.75, 6.04, 37.4], [-4.06, 9.55, 37.47], [-5.87, 6.46, 37.39], [-5.2, 8.24, 36.71], [-7.62, 7.27, 36.51], [-2.57, 9.22, 36.41], [-4.69, 10.76, 35.81], [-5.5, 5.72, 35.7], [-3.09, 6.69, 35.51], [-4.86, 7.58, 34.82], [-3.05, 10.67, 34.76], [-3.75, 4.91, 34.83], [-1.94, 8.0, 34.75], [-4.9, 3.6, 34.08], [-3.69, 8.81, 33.88], [-6.51, 7.67, 33.77], [-4.39, 6.12, 33.17], [-5.81, 10.36, 33.07], [-7.02, 5.15, 32.87], [-0.93, 9.13, 32.18], [-2.75, 6.04, 32.13], [-4.06, 9.55, 32.2], [-5.87, 6.46, 32.12], [-5.2, 8.24, 31.44], [-7.62, 7.26, 31.19], [-2.57, 9.24, 31.09], [-4.65, 10.77, 30.52], [-5.49, 5.71, 30.44], [-3.06, 6.69, 30.22], [-4.92, 7.61, 29.46], [-3.03, 10.6, 29.58], [-3.75, 4.88, 29.6], [-1.97, 8.05, 29.49], [-4.97, 3.69, 28.73], [-3.66, 8.91, 28.37], [-6.64, 7.5, 28.4], [-4.33, 6.25, 28.09], [-5.74, 10.37, 27.8], [-7.11, 5.27, 26.6], [-1.1, 9.02, 26.98], [-2.61, 5.98, 27.29], [-4.08, 9.47, 26.55], [-5.52, 6.36, 26.72], [-5.53, 8.15, 26.11], [-2.69, 8.57, 25.88], [-4.39, 5.63, 25.51]], "relaxed_positions_A": [[-1.21, 3.09, 7.18], [0.6, 6.18, 7.34], [-3.89, 7.03, 7.28], [-0.97, 5.32, 7.27], [3.62, 6.17, 8.93], [-6.66, 9.26, 9.01], [-4.98, 9.87, 8.98], [0.13, 2.48, 8.98], [-3.64, 9.27, 10.94], [0.6, 6.18, 10.9], [-3.77, 6.84, 10.91], [-1.08, 5.52, 10.91], [-4.85, 12.36, 12.82], [-6.67, 9.27, 12.82], [-4.99, 9.92, 12.82], [0.14, 2.43, 12.82], [-3.64, 9.27, 14.73], [0.6, 6.18, 14.73], [-3.78, 6.84, 14.73], [-1.07, 5.52, 14.73], [-4.85, 12.36, 16.65], [-6.67, 9.27, 16.65], [-4.99, 9.92, 16.65], [0.14, 2.43, 16.65], [-3.64, 9.27, 18.57], [0.6, 6.18, 18.57], [-3.78, 6.84, 18.57], [-1.07, 5.52, 18.57], [-8.46, 6.17, 20.47], [-6.56, 9.24, 20.47], [-4.89, 9.91, 20.56], [0.24, 2.42, 20.38], [-3.39, 9.34, 22.44], [0.59, 6.27, 22.41], [-3.77, 6.89, 22.46], [-1.07, 5.54, 22.42], [-0.01, 0.17, 24.23], [-6.2, 9.3, 24.04], [-4.7, 10.1, 24.76], [0.86, 2.21, 23.47], [-3.63, 9.27, 7.18], [-5.46, 6.18, 7.34], [2.17, 7.03, 7.28], [-7.03, 5.32, 7.27], [-2.43, 6.17, 8.93], [-0.61, 9.26, 9.01], [-2.55, 3.69, 8.98], [-2.3, 8.66, 8.98], [-1.21, 3.09, 10.94], [-5.45, 6.18, 10.9], [2.28, 6.84, 10.91], [-7.14, 5.52, 10.91], [-2.43, 6.18, 12.82], [-0.61, 9.27, 12.82], [-2.56, 3.75, 12.82], [-2.29, 8.61, 12.82], [-1.21, 3.09, 14.73], [-5.45, 6.18, 14.73], [2.28, 6.84, 14.73], [-7.13, 5.52, 14.73], [-2.43, 6.18, 16.65], [-0.61, 9.27, 16.65], [-2.56, 3.75, 16.65], [-2.29, 8.61, 16.65], [-1.21, 3.09, 18.57], [-5.45, 6.18, 18.57], [2.28, 6.84, 18.57], [-7.13, 5.52, 18.57], [-2.44, 6.18, 20.48], [-4.16, 3.07, 20.49], [-2.49, 3.74, 20.54], [-2.22, 8.61, 20.44], [-0.93, 3.15, 22.37], [-5.46, 6.26, 22.42], [2.27, 6.9, 22.42], [-7.11, 5.54, 22.43], [-2.34, 6.31, 24.23], [-3.66, 2.82, 24.11], [-2.09, 3.57, 24.71], [-1.57, 8.35, 23.53], [-2.36, 3.96, 46.69], [-0.53, 7.44, 46.37], [0.95, 3.65, 46.23], [-0.67, 4.47, 45.4], [1.08, 7.68, 45.43], [0.77, 1.77, 45.67], [2.3, 4.87, 45.47], [-0.84, 0.66, 45.6], [0.55, 5.78, 44.51], [-2.3, 4.74, 44.24], [-0.27, 2.99, 43.9], [-1.59, 7.38, 43.75], [-2.87, 2.15, 43.56], [3.33, 5.98, 42.66], [1.42, 2.97, 42.83], [0.17, 6.49, 42.85], [-1.65, 3.39, 42.77], [-0.96, 5.18, 42.09], [-3.41, 4.21, 41.87], [1.66, 6.19, 41.8], [-0.48, 7.72, 41.2], [-1.29, 2.68, 41.08], [1.13, 3.65, 40.88], [-0.65, 4.54, 40.19], [1.16, 7.64, 40.14], [0.46, 1.88, 40.21], [2.28, 4.96, 40.13], [-0.69, 0.56, 39.45], [0.52, 5.77, 39.26], [-2.3, 4.63, 39.15], [-0.18, 3.09, 38.55], [-1.6, 7.32, 38.45], [-2.81, 2.11, 38.25], [3.28, 6.09, 37.56], [1.47, 3.0, 37.51], [0.16, 6.51, 37.57], [-1.66, 3.42, 37.49], [-0.99, 5.2, 36.82], [-3.41, 4.23, 36.62], [1.64, 6.18, 36.52], [-0.48, 7.72, 35.92], [-1.29, 2.68, 35.81], [1.13, 3.65, 35.62], [-0.65, 4.54, 34.93], [1.16, 7.64, 34.87], [0.46, 1.88, 34.94], [2.28, 4.96, 34.86], [-0.69, 0.56, 34.19], [0.52, 5.77, 33.99], [-2.3, 4.63, 33.88], [-0.18, 3.09, 33.28], [-1.6, 7.32, 33.18], [-2.81, 2.11, 32.98], [3.28, 6.09, 32.29], [1.47, 3.0, 32.24], [0.16, 6.51, 32.31], [-1.66, 3.42, 32.23], [-0.99, 5.2, 31.55], [-3.41, 4.22, 31.41], [1.65, 6.16, 31.26], [-0.5, 7.75, 30.63], [-1.3, 2.68, 30.55], [1.2, 3.61, 30.36], [-0.73, 4.48, 29.55], [1.18, 7.54, 29.81], [0.44, 1.89, 29.63], [2.32, 4.91, 29.59], [2.84, 6.77, 28.92], [0.55, 5.76, 28.8], [-2.4, 4.5, 28.53], [-0.17, 3.23, 28.12], [-1.45, 7.29, 27.97], [-2.9, 2.15, 27.05], [3.3, 6.18, 27.21], [1.46, 2.82, 27.16], [0.3, 6.38, 27.1], [-1.37, 3.2, 26.55], [-1.03, 5.29, 26.26], [1.73, 5.97, 26.06], [-0.21, 1.93, 26.01], [-6.6, 7.05, 46.69], [-4.77, 10.52, 46.37], [-3.29, 6.74, 46.23], [-4.91, 7.56, 45.4], [-3.16, 10.77, 45.43], [-3.47, 4.86, 45.67], [-1.94, 7.96, 45.47], [-5.08, 3.75, 45.6], [-3.69, 8.87, 44.51], [-6.54, 7.83, 44.24], [-4.51, 6.08, 43.9], [-5.83, 10.47, 43.75], [-7.11, 5.23, 43.56], [-0.91, 9.07, 42.66], [-2.82, 6.06, 42.83], [-4.07, 9.58, 42.85], [-5.89, 6.48, 42.77], [-5.2, 8.27, 42.09], [-7.65, 7.3, 41.87], [-2.58, 9.28, 41.8], [-4.72, 10.81, 41.2], [-5.53, 5.77, 41.08], [-3.11, 6.74, 40.88], [-4.89, 7.63, 40.19], [-3.08, 10.72, 40.14], [-3.78, 4.96, 40.21], [-1.96, 8.05, 40.13], [-4.93, 3.65, 39.45], [-3.72, 8.86, 39.26], [-6.54, 7.72, 39.15], [-4.42, 6.17, 38.55], [-5.83, 10.41, 38.45], [-7.05, 5.2, 38.25], [-0.96, 9.18, 37.56], [-2.77, 6.09, 37.51], [-4.08, 9.6, 37.57], [-5.9, 6.51, 37.49], [-5.23, 8.29, 36.82], [-7.65, 7.32, 36.62], [-2.6, 9.27, 36.52], [-4.72, 10.81, 35.92], [-5.53, 5.77, 35.81], [-3.11, 6.74, 35.62], [-4.89, 7.63, 34.93], [-3.08, 10.72, 34.87], [-3.78, 4.96, 34.94], [-1.96, 8.05, 34.86], [-4.93, 3.65, 34.19], [-3.72, 8.86, 33.99], [-6.54, 7.72, 33.88], [-4.42, 6.17, 33.28], [-5.83, 10.41, 33.18], [-7.05, 5.2, 32.98], [-0.96, 9.18, 32.29], [-2.77, 6.09, 32.24], [-4.08, 9.6, 32.31], [-5.9, 6.51, 32.23], [-5.23, 8.29, 31.55], [-7.64, 7.32, 31.31], [-2.61, 9.27, 31.22], [-4.67, 10.82, 30.65], [-5.52, 5.72, 30.58], [-3.07, 6.71, 30.37], [-4.93, 7.68, 29.57], [-3.06, 10.63, 29.68], [-3.76, 4.89, 29.71], [-2.03, 8.06, 29.57], [-4.97, 3.7, 28.85], [-3.66, 8.93, 28.51], [-6.66, 7.5, 28.52], [-4.34, 6.29, 28.26], [-5.72, 10.4, 27.92], [-7.09, 5.31, 26.7], [-1.09, 9.04, 27.08], [-2.66, 5.96, 27.34], [-4.08, 9.53, 26.63], [-5.49, 6.39, 26.86], [-5.52, 8.16, 26.25], [-2.67, 8.63, 26.03], [-4.28, 5.66, 25.72]], "largest_force_eV_per_A": 0.049}, "notes_on_the_results": {"warnings": ["In the slab of LiNbO₃, the elements' potentials have shifted from the bulk's by amounts that differ by 0.27 eV, and their mean places its edges.", "LiNbO₃'s bare levels, and so the dipole, are those of its partly filled plane, and may be far from a real surface's. So may the line-up, where the crystals hardly bond.", "The joined cell has rearranged, moving an atom of O in LiNbO₃ by 1.5 Å, and another search could end elsewhere.", "Alone, the slab of LiNbO₃ has rearranged, moving an atom of O by 1.3 Å, much as in the joined cell. Its bare levels are that slab's, and the work is measured against it."]}, "run_times": ["structure search with the learned potential PET-MAD and D3 (240 atoms): 968 s on 16 vCPUs (AMD EPYC).", "r²SCAN+rVV10 potentials and edges of a bulk crystal in our DFT code, 2 runs (4 to 10 atoms): 6 to 9 s each on 16 vCPUs (AMD EPYC, Intel Xeon).", "HSE06 band edges of a bulk crystal in our DFT code, 2 runs (4 to 10 atoms): 7 to 9 s each on 16 vCPUs (AMD EPYC).", "r²SCAN+rVV10 relaxation of a slab in our DFT code, 5 runs (80 to 240 atoms): 145 to 1,554 s each on 16 vCPUs (Intel Xeon).", "r²SCAN+rVV10 single point of a slab in our DFT code, 5 runs (80 to 240 atoms): 96 to 291 s each on 16 vCPUs (Intel Xeon)."]}